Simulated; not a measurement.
{"material": "Pnma LaYO₃(100) on Fddd Ag₂SeO₄(011)", "family": "junctions of semiconductors and insulators", "design": {"substrate": "Ag2SeO4", "film": "LaYO3", "fit": 1}, "method": "One abrupt interface between two stoichiometric slabs in vacuum, at 0 K, with the film strained to the substrate. Indices are on the axes of each space group's standard setting. Each crystal was relaxed beforehand in r²SCAN+rVV10 in VASP. The learned potential PET-MAD ranked its faces and endings, and with D3 chose the arrangement, and but for magnetic metals and some other magnets set the film's thinning and inner displacements and each slab's far face, which DFT holds as they are. r²SCAN+rVV10 in our DFT code (PAW, 480 eV, dipole correction) relaxed up to 6 Å on each side of the interface, and the same atoms of each slab alone, for up to three pairs of endings. The values are those of the pair with the highest work of separation less the cost of its two cuts, which is the potential's less what the bare slabs gain in DFT. Band edges are those of the unstrained bulk crystals in HSE06, plus any spin–orbit shift from r²SCAN in VASP, lined up by the atoms' potentials in each slab's middle, and followed to the interface along any field there.", "check_against_measurements": {"summary": "The valence offsets were compared with published measurements on 103 pairs, whatever face was measured, and the conduction offsets on 40, many of them derived from measured gaps. They were 0.91 and 0.93 eV off (root mean square). Half of the valence offsets were within 0.38 eV, but 19 missed by over 1 eV, and the worst by 3.9 eV. Sorted afterwards, those with a face that is said to be made neutral by a partly filled plane, or with a warning of a field, did no better than predicting no change, and those with a gap of over 6 eV were about 1.2 eV off. The work and the dipole are unchecked. About a fifth of the library was added after this comparison: most of its magnets, ordered alloys and semimetals, every crystal of over 24 atoms, and those with Pr, Nd or a noble gas.", "properties": {"valence offset": {"bar": "missed, with a mean error in a change of 0.92 eV, against a bar of 0.35 and 1.76 for predicting no change", "least_change_taken_as_resolved": "0.95 eV"}, "conduction offset": {"bar": "missed, with a mean error in a change of 0.70 eV, against a bar of 0.35 and 1.42 for predicting no change", "least_change_taken_as_resolved": "0.95 eV"}}}, "known_limit": "Our DFT code often warns that a k-mesh, which is shifted off Γ, lacks the crystal's symmetry. For 107 bulk crystals with that warning, the HSE06 gaps were within 0.1 eV of VASP's. Its effect on the slabs is untested.", "warnings": ["Nothing tests how far the two crystals would react in time, or whether this interface could be grown. Other faces, endings or oxygen contents can give very different values."], "substrate": {"formula": "Ag2SeO4", "space_group": "Fddd", "lattice_lengths_A": [5.957, 10.39, 12.924], "face": "(011)", "cells_in_the_ending": 1, "outer_planes_before_relaxing": "Ag₂O₂, Se₂O₂ at 1.4 Å, O₂ at 1.7 Å, Ag₂O₂ at 2.9 Å", "on_the_relaxed_bare_face": "each element's outermost atom lies at a depth of 0.0 Å for O, 0.5 Å for Ag and 1.3 Å for Se", "hse06_gap_eV": 2.03, "r2scan_rvv10_gap_without_spin_orbit_coupling_eV": 0.72, "spin_orbit_coupling_included": true, "bare_ionisation_energy_eV": 7.1, "bare_electron_affinity_eV": 5.06}, "film": {"formula": "LaYO3", "space_group": "Pnma", "lattice_lengths_A": [6.075, 8.487, 5.868], "face": "(100)", "cells_in_the_ending": 1, "outer_planes_before_relaxing": "O₂, LaO at 0.8 Å, Y₂ at 1.2 Å, LaO at 1.5 Å", "on_the_relaxed_bare_face": "each element's outermost atom lies at a depth of 0.0 Å for O, 0.7 Å for La and 0.9 Å for Y", "note": "The lattice lengths are the unstrained crystal's, and the bare levels the strained film's.", "hse06_gap_eV": 6.36, "r2scan_rvv10_gap_without_spin_orbit_coupling_eV": 4.99, "spin_orbit_coupling_included": true, "bare_ionisation_energy_eV": 6.59, "bare_electron_affinity_eV": 0.24}, "fit": "1 cell of LaYO₃(100) on 1 of Ag₂SeO₄(011), with [001] along [100], in 49.4 Å² and 144 atoms; the film is strained by +1.5% and −2.3% in the plane and +0.3% along its normal", "values": {"valence_offset_eV": 0.38, "conduction_offset_eV": 4.7, "work_of_separation_J_per_m2": 1.24, "shortest_distance_across_A": 2.12, "interface_dipole_eV": -0.12, "alignment": "staggered (type II), with the lower conduction edge in Ag₂SeO₄ and the higher valence edge in LaYO₃"}, "standard_errors": {}, "definitions": {"valence_offset_eV": "The film's valence edge less the substrate's.", "conduction_offset_eV": "The film's conduction edge less the substrate's.", "work_of_separation_J_per_m2": "The energy to part the interface into two relaxed slabs, with the film still strained.", "shortest_distance_across_A": "The shortest distance between an atom of the substrate and one of the film.", "interface_dipole_eV": "How far joining raises the film's levels against the substrate's, from where a common vacuum level puts them."}, "search": ["the learned potential PET-MAD, with D3's dispersion, relaxed 32 placings, and has a work of separation of 1.38 J/m² for this one", "Ag₂SeO₄ ends, before relaxing and in one cell of its face, in Ag₂O₂, Se₂O₂ at 1.4 Å, O₂ at 1.7 Å, Ag₂O₂ at 2.9 Å", "LaYO₃ ends, before relaxing and in one cell of its face, in O₂, LaO at 0.8 Å, Y₂ at 1.2 Å, LaO at 1.5 Å"], "other_endings": [], "bonding": "shortest distance across 2.12 Å (O–Ag, the film's atom first); contacts within 1.17 times their covalent radii and 0.7 Å of both atoms' shortest: O–Ag 4.0 per nm² at 2.12–2.13 Å, Y–O 4.0 per nm² at 2.40–2.43 Å, La–O 2.0 per nm² at 3.05 Å, La–Se 2.0 per nm² at 3.73 Å", "structure": {"cell_A": [[5.957, 0.0, 0.0], [0.0, 8.291, 0.0], [0.0, 0.0, 56.0]], "symbols": "Ag Ag O O O O Se Se O O O O Ag Ag Ag Ag O O O O Se Se O O O O Ag Ag Ag Ag O O O O Se Se O O O O Ag Ag Ag Ag O O O O Se Se O O O O Ag Ag Ag Ag O O O O Se Se O O O O Ag Ag Ag Ag O O O O Se Se O O O O Ag Ag O O O La Y Y La O O O O O O La Y Y La O O O O O O La Y Y La O O O O O O La Y Y La O O O O O O La Y Y La O O O O O O La Y Y La O O O", "substrate_atoms": 84, "positions_from_the_learned_potential_A": [[4.48, 4.5, 7.85], [2.94, 0.35, 7.84], [0.47, 3.71, 7.33], [0.99, 7.86, 7.33], [4.94, 1.06, 8.41], [2.48, 5.21, 8.4], [1.5, 3.87, 8.61], [5.93, 8.02, 8.61], [2.47, 2.54, 8.76], [4.96, 6.69, 8.78], [0.83, 8.18, 10.03], [0.65, 4.03, 10.03], [2.88, 6.81, 10.13], [4.54, 2.66, 10.13], [1.51, 1.82, 11.19], [5.94, 5.96, 11.2], [3.53, 0.47, 11.34], [3.92, 4.62, 11.34], [2.04, 6.1, 12.53], [5.4, 1.95, 12.53], [4.47, 0.58, 12.71], [2.98, 4.73, 12.71], [5.4, 7.51, 12.88], [2.04, 3.36, 12.88], [3.91, 4.85, 14.08], [3.53, 0.71, 14.08], [5.96, 3.54, 14.18], [1.49, 7.69, 14.18], [4.47, 6.81, 15.28], [2.98, 2.66, 15.28], [0.55, 5.5, 15.38], [0.94, 1.35, 15.38], [5.02, 2.84, 16.58], [2.43, 6.99, 16.58], [1.49, 5.62, 16.75], [0.0, 1.47, 16.75], [2.43, 4.25, 16.93], [5.02, 0.11, 16.93], [0.94, 1.6, 18.13], [0.55, 5.74, 18.13], [2.98, 0.29, 18.23], [4.47, 4.43, 18.23], [1.49, 3.55, 19.33], [0.0, 7.7, 19.33], [3.53, 2.24, 19.43], [3.91, 6.39, 19.43], [2.04, 7.88, 20.63], [5.4, 3.73, 20.63], [4.47, 2.36, 20.8], [2.98, 6.51, 20.8], [5.4, 1.0, 20.98], [2.04, 5.14, 20.98], [3.91, 6.63, 22.18], [3.53, 2.49, 22.18], [5.96, 5.32, 22.28], [1.49, 1.18, 22.28], [4.47, 0.3, 23.38], [2.98, 4.44, 23.38], [0.55, 7.28, 23.48], [0.94, 3.13, 23.48], [5.02, 4.62, 24.68], [2.43, 0.48, 24.68], [1.49, 7.4, 24.85], [0.0, 3.26, 24.85], [2.43, 6.03, 25.03], [5.02, 1.89, 25.03], [0.97, 3.39, 26.2], [0.55, 7.45, 26.24], [3.01, 1.95, 26.36], [4.35, 6.32, 26.38], [1.6, 5.39, 27.31], [0.41, 1.07, 27.43], [3.24, 3.67, 27.92], [4.03, 0.13, 27.83], [1.95, 1.07, 29.35], [5.18, 5.38, 28.55], [4.53, 3.88, 28.94], [3.14, 8.21, 29.22], [5.67, 2.71, 28.8], [2.54, 6.67, 29.17], [4.07, 0.17, 30.58], [3.95, 3.81, 30.49], [0.23, 6.58, 30.09], [1.55, 3.96, 29.69], [4.13, 8.04, 48.67], [4.13, 3.62, 48.66], [1.24, 1.69, 48.26], [4.85, 5.83, 48.01], [2.11, 3.66, 47.79], [2.11, 8.01, 47.8], [5.01, 1.69, 47.71], [2.59, 5.83, 47.58], [0.23, 7.32, 46.65], [0.23, 4.35, 46.65], [3.02, 0.13, 45.91], [3.02, 3.24, 45.91], [5.72, 1.69, 45.24], [1.81, 5.83, 45.16], [4.94, 3.75, 44.83], [4.94, 7.92, 44.83], [2.0, 1.69, 44.47], [4.15, 5.83, 44.52], [0.77, 7.33, 43.62], [0.78, 4.34, 43.63], [3.75, 0.19, 42.95], [3.76, 3.18, 42.94], [1.13, 1.69, 42.14], [4.99, 5.83, 42.06], [1.93, 3.76, 41.76], [1.93, 7.91, 41.76], [4.82, 1.69, 41.46], [2.73, 5.83, 41.38], [0.1, 7.33, 40.58], [0.1, 4.34, 40.58], [3.09, 0.19, 39.9], [3.08, 3.18, 39.89], [5.71, 1.69, 39.09], [1.85, 5.83, 39.02], [4.91, 3.76, 38.71], [4.91, 7.91, 38.71], [2.01, 1.69, 38.41], [4.11, 5.83, 38.34], [0.77, 7.33, 37.53], [0.78, 4.34, 37.53], [3.75, 0.19, 36.85], [3.76, 3.18, 36.85], [1.14, 1.69, 36.1], [4.97, 5.84, 35.95], [1.94, 3.73, 35.64], [1.93, 7.93, 35.65], [4.82, 1.68, 35.33], [2.67, 5.84, 35.31], [5.94, 7.5, 34.63], [0.06, 4.27, 34.57], [3.1, 0.22, 33.78], [3.14, 3.15, 33.77], [5.71, 1.69, 33.0], [2.03, 5.8, 32.92], [5.02, 3.81, 32.65], [4.99, 7.88, 32.67], [1.93, 1.63, 32.23], [4.23, 5.85, 32.59], [1.06, 7.62, 31.78], [1.1, 3.96, 31.79]], "relaxed_positions_A": [[4.48, 4.5, 7.85], [2.94, 0.35, 7.84], [0.47, 3.71, 7.33], [0.99, 7.86, 7.33], [4.94, 1.06, 8.41], [2.48, 5.21, 8.4], [1.5, 3.87, 8.61], [5.93, 8.02, 8.61], [2.47, 2.54, 8.76], [4.96, 6.69, 8.78], [0.83, 8.18, 10.03], [0.65, 4.03, 10.03], [2.88, 6.81, 10.13], [4.54, 2.66, 10.13], [1.51, 1.82, 11.19], [5.94, 5.96, 11.2], [3.53, 0.47, 11.34], [3.92, 4.62, 11.34], [2.04, 6.1, 12.53], [5.4, 1.95, 12.53], [4.47, 0.58, 12.71], [2.98, 4.73, 12.71], [5.4, 7.51, 12.88], [2.04, 3.36, 12.88], [3.91, 4.85, 14.08], [3.53, 0.71, 14.08], [5.96, 3.54, 14.18], [1.49, 7.69, 14.18], [4.47, 6.81, 15.28], [2.98, 2.66, 15.28], [0.55, 5.5, 15.38], [0.94, 1.35, 15.38], [5.02, 2.84, 16.58], [2.43, 6.99, 16.58], [1.49, 5.62, 16.75], [0.0, 1.47, 16.75], [2.43, 4.25, 16.93], [5.02, 0.11, 16.93], [0.94, 1.6, 18.13], [0.55, 5.74, 18.13], [2.98, 0.29, 18.23], [4.47, 4.43, 18.23], [1.49, 3.55, 19.33], [0.0, 7.7, 19.33], [3.53, 2.24, 19.43], [3.91, 6.39, 19.43], [2.04, 7.88, 20.63], [5.4, 3.73, 20.63], [4.47, 2.36, 20.8], [2.98, 6.51, 20.8], [5.4, 1.0, 20.98], [2.04, 5.14, 20.98], [3.91, 6.63, 22.18], [3.53, 2.49, 22.18], [5.96, 5.32, 22.28], [1.49, 1.18, 22.28], [4.47, 0.3, 23.38], [2.98, 4.44, 23.38], [0.55, 7.28, 23.48], [0.94, 3.13, 23.48], [5.02, 4.62, 24.68], [2.43, 0.48, 24.68], [1.49, 7.4, 24.85], [0.0, 3.26, 24.85], [2.43, 6.03, 25.03], [5.02, 1.89, 25.03], [0.99, 3.41, 26.17], [0.52, 7.45, 26.21], [2.99, 1.95, 26.41], [4.29, 6.36, 26.45], [1.54, 5.41, 27.36], [0.41, 0.97, 27.52], [3.22, 3.72, 27.9], [4.03, 0.18, 27.81], [1.96, 1.12, 29.31], [5.17, 5.41, 28.5], [4.53, 3.9, 28.9], [3.14, 8.25, 29.21], [5.66, 2.76, 28.65], [2.54, 6.72, 29.12], [4.05, 0.21, 30.56], [4.0, 3.8, 30.45], [0.22, 6.57, 30.08], [1.55, 3.92, 29.72], [4.14, 8.04, 48.68], [4.14, 3.62, 48.68], [1.25, 1.69, 48.28], [4.86, 5.83, 48.03], [2.12, 3.66, 47.81], [2.12, 8.01, 47.81], [5.02, 1.69, 47.72], [2.6, 5.83, 47.59], [0.24, 7.32, 46.67], [0.24, 4.35, 46.66], [3.03, 0.13, 45.92], [3.03, 3.25, 45.92], [5.73, 1.69, 45.26], [1.82, 5.83, 45.17], [4.95, 3.75, 44.85], [4.95, 7.92, 44.85], [2.01, 1.69, 44.48], [4.16, 5.83, 44.54], [0.79, 7.33, 43.64], [0.79, 4.34, 43.64], [3.76, 0.2, 42.96], [3.77, 3.19, 42.96], [1.14, 1.69, 42.15], [5.0, 5.83, 42.08], [1.94, 3.76, 41.78], [1.94, 7.91, 41.78], [4.84, 1.69, 41.47], [2.74, 5.83, 41.4], [0.12, 7.33, 40.59], [0.11, 4.34, 40.59], [3.1, 0.19, 39.92], [3.09, 3.19, 39.91], [5.72, 1.69, 39.11], [1.86, 5.83, 39.03], [4.92, 3.76, 38.73], [4.92, 7.91, 38.73], [2.02, 1.69, 38.43], [4.12, 5.83, 38.35], [0.79, 7.33, 37.55], [0.79, 4.34, 37.55], [3.76, 0.2, 36.87], [3.77, 3.19, 36.86], [1.16, 1.69, 36.04], [4.99, 5.84, 35.99], [1.95, 3.74, 35.67], [1.94, 7.92, 35.69], [4.84, 1.69, 35.36], [2.7, 5.84, 35.32], [6.0, 7.44, 34.59], [0.09, 4.28, 34.55], [3.1, 0.18, 33.78], [3.15, 3.17, 33.78], [5.68, 1.69, 32.98], [2.0, 5.82, 32.97], [5.01, 3.82, 32.66], [4.98, 7.86, 32.68], [1.92, 1.64, 32.31], [4.21, 5.85, 32.51], [1.04, 7.62, 31.74], [1.09, 3.96, 31.78]], "largest_force_eV_per_A": 0.035}, "run_times": ["structure search with the learned potential PET-MAD and D3 (144 atoms): 377 s on 16 vCPUs (AMD EPYC).", "r²SCAN+rVV10 potentials and edges of a bulk crystal in our DFT code, 2 runs (14 to 20 atoms): 7 to 8 s each on 16 vCPUs (AMD EPYC).", "HSE06 band edges of a bulk crystal in our DFT code (14 atoms): 20 s on 16 vCPUs (AMD EPYC).", "HSE06 band edges of a bulk crystal in our DFT code (20 atoms): 29 s on 60 vCPUs (AMD EPYC).", "r²SCAN+rVV10 relaxation of a slab in our DFT code, 3 runs (60 to 144 atoms): 56 to 750 s each on 16 vCPUs (Intel Xeon).", "r²SCAN+rVV10 single point of a slab in our DFT code, 3 runs (60 to 144 atoms): 38 to 693 s each on 16 vCPUs (Intel Xeon)."]}